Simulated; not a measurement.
{"property": "ideal shear strength", "host": "CoAl", "host_structure": "B2", "load": "shear on (1 1 0) along [0 0 1]", "hydrostatic_pressure_GPa": -2, "series": ["The ideal strength of B2 CoAl in shear on (1 1 0) along [0 0 1], by pressure"], "definition": "The crystal's (1 1 0) planes, whose normal is z, are sheared evenly towards [0 0 1], which is x, with its atoms and the other five stresses relaxed. The pressure, which is negative in tension, is applied first and kept. Strains are from that state, and stresses are beyond it. The ideal strength is the first peak of the true stress against the engineering strain, along a path that keeps the cell's periodicity and the symmetry that the load leaves. It is an upper bound for a crystal with no defects, and real ones usually fail far below it.", "method": "r²SCAN, PBEsol and RPBE each relaxed the crystal and followed its own path, in VASP 6.6.1 (a patched build), in a cell of 2 atoms with 6,750 k-points and Methfessel–Paxton smearing of 0.2 eV. All values are from plane waves to 600 eV and the PAW datasets Co_sv_GW and Al. Stresses were corrected for the basis's Pulay stress. An optimiser of ours relaxed whatever the load's symmetry leaves free, until what was left should change the stress by about 1% or 0.02 GPa, though a point, even the peak, can be some 6% high where the crystal is about to give way. The highest point was then nudged, within that symmetry, and relaxed again more tightly. A fall of under 2% or 0.12 GPa isn't counted as a peak. The peak is the highest calculated point, so its strain can be off by half a step, and its stress can be about 2% low. The runs had no spin. r²SCAN's path was tested near its highest stress, and further back if it was unstable there. The test took the phonons by finite displacements (Phonopy), at the 8 wavevectors of a supercell of 16 atoms with 405 k-points, and long waves in every direction from the elastic constants under that stress. It misses instabilities at other wavevectors, and any that has healed by that strain. Wavevectors are in the conventional cell's reciprocal vectors. There is no spin–orbit coupling, zero-point motion or temperature.", "known_errors": "Values of this sort haven't been checked against measurements. In a sample of cases, a finer k-mesh with less smearing moved most peaks by under 1%, but several metals' by up to 7%. Where a curve pauses, the mesh can also decide whether that pause counts as the first peak, and so change the value severalfold. Single points in a second code, our DFT code, on the same structures gave most peak stresses within 2%, and all over 1 GPa within 6%. A metal's first slope is less certain than its peak. ", "doubts": ["Some of these results are doubtful; see the notes after them."], "peak_stress_GPa": {"r2SCAN": 25.3, "PBEsol": 22.0, "RPBE": 19.3}, "agreement": "The methods span 6 GPa, or 27% of their mean size.", "strain_at_the_peak_percent": {"r2SCAN": 28.0, "PBEsol": 28.0, "RPBE": 28.0}, "how_the_path_ends": {"r2SCAN, PBEsol and RPBE": "The stress passes through a smooth peak."}, "earlier_instability": "In r²SCAN no tested phonon or long wave is clearly unstable at a strain of 24.5%, where the stress is 98% of its highest.", "unstrained_crystal": {"space_group": "Pm-3m (221)", "conventional_cell_to_which_the_indices_refer": {"r2SCAN": {"a_ang": 2.829}, "PBEsol": {"a_ang": 2.834}, "RPBE": {"a_ang": 2.885}}, "structure_r2SCAN": {"cell_ang": [[0.0, 2.001, 2.001], [0.0, -2.001, 2.001], [2.829, 0.0, 0.0]], "atoms_ang": ["Co 0.000 0.000 0.000", "Al 1.415 0.000 2.001"]}}, "path_r2SCAN": {"columns": ["strain_percent", "stress_GPa", "enthalpy_meV_per_atom", "volume_change_percent", "strain_along_z_percent", "the_Co–Al_bond_that_stretches_most_ang"], "rows": ["0.0 | 0.0 | 0.0 | 0.0 | 0.0 | 2.45", "1.4 | 2.24 | 1.1 | 0.0 | 0.0 | 2.467", "3.5 | 5.55 | 6.9 | 0.1 | 0.2 | 2.494", "7.0 | 10.8 | 27.2 | 0.4 | 0.7 | 2.543", "10.5 | 15.3 | 59.5 | 0.9 | 1.4 | 2.597", "14.0 | 19.1 | 102.2 | 1.5 | 2.4 | 2.655", "17.5 | 21.9 | 153.0 | 2.3 | 3.6 | 2.716", "21.0 | 23.7 | 209.4 | 3.2 | 4.9 | 2.779", "24.5 | 24.8 | 269.2 | 4.2 | 6.2 | 2.843", "28.0 | 25.3 | 331.0 | 5.2 | 7.6 | 2.908", "31.5 | 24.9 | 392.9 | 6.3 | 9.0 | 2.974", "35.0 | 24.0 | 453.7 | 7.4 | 10.4 | 3.039"]}, "tests_of_stability_r2SCAN": {"columns": ["strain_percent", "lowest_phonon", "stiffness_of_the_softest_long_wave_GPa"], "rows": ["24.5 | 1.37 THz at q = (0.5, 0.5, 0) | 6.8"]}, "path_PBEsol_strain_percent_and_stress_GPa": "0.0 0.0; 1.4 2.06; 3.5 5.09; 7.0 9.82; 10.5 14.0; 14.0 17.2; 17.5 19.6; 21.0 21.1; 24.5 21.9; 28.0 22.0; 31.5 21.5", "path_RPBE_strain_percent_and_stress_GPa": "0.0 0.0; 1.4 1.83; 3.5 4.51; 7.0 8.69; 10.5 12.3; 14.0 15.2; 17.5 17.3; 21.0 18.6; 24.5 19.2; 28.0 19.3; 31.5 18.8", "at_the_highest_stress_r2SCAN": {"space_group": "C2/m (12)", "stresses_xx_yy_zz_yz_xz_xy_GPa_tension_positive": [0.01, -0.01, -0.04, 0.0, 25.3, 0.0], "bonds_in_the_cell_with_their_lengths_unstrained_and_here_ang": ["2 Co–Al: 2.45 to 2.91", "2 Co–Co: 2.83 to 2.98", "2 Al–Al: 2.83 to 2.98", "4 Co–Al: 2.45 to 2.43", "1 Co–Co: 2.83 to 2.79", "1 Al–Al: 2.83 to 2.79", "2 Co–Al: 2.45 to 2.31"], "structure": {"cell_ang": [[0.56, 1.984, 2.153], [0.56, -1.984, 2.153], [2.791, 0.0, 0.0]], "atoms_ang": ["Co 0.000 0.000 0.000", "Al 1.956 0.000 2.153"]}}, "notes_on_the_results": {"doubts": ["At the highest stress, r²SCAN has a state with moments of up to 0.51 μB that is 16.2 meV an atom lower. On the same structure its stress is about 22.9 GPa, against 25.3 without spin.", "That order isn't included."]}, "run_times": ["r²SCAN relaxation of the crystal, in VASP, 2 runs (2 atoms): 72 to 185 s each on 16 vCPUs (AMD EPYC, Intel Xeon).", "r²SCAN relaxations along the path, in VASP, 2 runs (2 atoms): 865 to 1,210 s each on 16 vCPUs (AMD EPYC).", "r²SCAN single point at the peak, and a trial of moments, in VASP (2 atoms): 477 s on 16 vCPUs (Intel Xeon).", "r²SCAN phonons and stiffness of the unstrained crystal, in VASP (32 atoms): 1,684 s on 32 vCPUs (AMD EPYC).", "r²SCAN phonons and stiffness of the strained crystal, in VASP (16 atoms): 2,998 s on 32 vCPUs (AMD EPYC).", "PBEsol relaxation of the crystal, in VASP (2 atoms): 26 s on 16 vCPUs (AMD EPYC).", "PBEsol relaxations along the path, in VASP (2 atoms): 591 s on 16 vCPUs (AMD EPYC).", "RPBE relaxation of the crystal, in VASP (2 atoms): 26 s on 16 vCPUs (Intel Xeon).", "RPBE relaxations along the path, in VASP (2 atoms): 635 s on 16 vCPUs (AMD EPYC)."]}